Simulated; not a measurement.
{"formula": "Rb2Mg5Tl3", "space_group": "I4/mmm", "property": "Bader charges", "method": {"name": "r²SCAN, with Bader's analysis of the density", "program": "our DFT code", "known_error": "In our tests on over 100 crystals, our DFT code's and VASP's mean charges of an element differed by 0.01 e in the median, and by about 0.3 e at most, in perchlorates, where our DFT code's match a calculation with all the electrons."}, "notes": ["Sites are numbered by element in the order of the structure's list, and are given only where an element's atoms differ by 0.05 e or more.", "A Bader charge is not an oxidation state: in a salt it's usually smaller, and in an alloy it also counts how the atoms share the space.", "Our own script averages the atoms' charges, and gives any maximum of the density on a bond between two like atoms of a non-metal or metalloid to those atoms.", "Electrons between the atoms, as in an electride, count as an atom's unless the density has a maximum there.", "The values leave out spin–orbit coupling."], "structure": {"cell": {"a": 4.969, "c": 25.052}, "sites": [["Rb", "4e", 0, 0, 0.302], ["Mg", "2a", 0, 0, 0], ["Mg", "8g", 0, 0.5, 0.074], ["Tl", "2b", 0, 0, 0.5], ["Tl", "4e", 0, 0, 0.1381]], "relaxed_in": "r²SCAN", "starting_structure": "a guess, made by putting other elements into another crystal's structure, and relaxing or resizing it with learned potentials"}, "values": {"mean_charges_e": {"Rb": 0.68, "Mg": 1.21, "Tl": -2.47}, "charges_of_unlike_sites_e": {"Mg1": 1.05, "Mg2": 1.25, "Tl1": -2.52, "Tl2": -2.44}, "mean_basin_volumes_Å3": {"Rb": 35.3, "Mg": 11.3, "Tl": 60.7}}, "ground_state": {"method": "r²SCAN", "program": "our DFT code", "energy_above_hull_meV_per_atom": 0, "magnetic_order": "none"}, "run_times": {"this_property": ["Our DFT code, r²SCAN single point with Bader charges (10 atoms, 288 k-points): 43 s on 4 vCPUs (Intel Xeon)."]}}